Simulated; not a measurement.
{"formula": "ScMgSi", "space_group": "I4/mmm", "property": "orbital make-up of the electronic states", "method": {"name": "r²SCAN, with Löwdin's projections of the states", "program": "our DFT code", "known_error": "In our tests on 61 crystals, our DFT code and VASP agreed within 0.05 eV on a centre and 1 point on a share nine times in ten, but another choice of orbitals often changes a share by 10 to 60% of itself, and typically moves a centre by 0.1 eV, or by 0.3 for an early metal's d and 0.7 for a metal's p."}, "notes": ["Our DFT code projects the states on free atoms' orbitals, made orthogonal by Löwdin's method, and our own script averages over energy, so counts and shares are approximate.", "A shell's centre is the mean energy of the middle 80% of its filled states, over all its element's atoms, and its marks are the means around their 10% and 90% points. Its count includes its share of the bonds, so a formally empty shell has one too.", "Energies are from the Fermi level, and states are counted down to −17 eV. A shell may have gaps between its marks, so its centre is a mean and needn't be a level. Weight in a distant band can pull a mark far out, and the centre too.", "Densities of states are of both spins, and are converged to about 5%, except beside narrow peaks and in dips. Those at the Fermi level are averaged over about 0.1 eV, so beside a steep edge they take in its tail.", "The rest of the states lies in shells that aren't named, such as most elements' outer s, or in no orbital, as between the atoms. Most metals' empty p shells aren't projected on, so their neighbours' counts and shares take in part of that weight.", "The d shell of Sc is wide enough to take in part of the neighbours' states, so its weight in the filled states and at the Fermi level can be too high."], "values": {"filled_shells": {"Sc 3d": {"electrons_per_atom": 1.9, "centre_eV": -1.66, "lower_mark_eV": -5.1, "upper_mark_eV": -0.4}, "Si 3p": {"electrons_per_atom": 3.8, "centre_eV": -2.26, "lower_mark_eV": -4.3, "upper_mark_eV": -0.8}}, "states_at_the_fermi_level_per_eV_per_atom": 0.32, "mean_states_per_eV_per_atom_in_ranges_from_the_fermi_level": {"−1.5 to 0 eV": 0.59, "−0.3 to 0 eV": 0.29, "0 to 0.3 eV": 0.35, "0 to 1.5 eV": 0.41}, "shares_at_the_fermi_level_percent": {"Sc 3d": 61, "Si 3p": 22, "the rest": 17}, "states_at_the_fermi_level_per_eV_per_atom_of_its_element": {"Sc 3d": 0.58, "Si 3p": 0.21}}, "structure": {"cell": {"a": 3.983, "c": 14.53}, "sites": [["Sc", "4e", 0, 0, 0.1723], ["Mg", "4c", 0, 0.5, 0], ["Si", "4e", 0, 0, 0.3614]], "relaxed_in": "r²SCAN", "starting_structure": "a guess, made by putting other elements into a structure that a learned potential had relaxed, and scaling its cell"}, "ground_state": {"method": "r²SCAN", "program": "our DFT code", "energy_above_hull_meV_per_atom": 61, "magnetic_order": "none"}, "notes_on_the_results": {"notes": ["Within 1.5 eV of the Fermi level the density of states, per eV and atom and averaged over about 0.1 eV, is highest (0.90) at −0.85 eV. It stays above half of that from −1.93 to −0.58 eV, which reaches beyond those 1.5 eV. Within 1.5 eV of the Fermi level it is lowest (0.28) at +0.45 eV."]}, "run_times": {"this_property": ["Our DFT code, r²SCAN single point with density of states (6 atoms, 9×9×9 k-mesh, 17×17×17 k-mesh for the density of states): 10 s on 16 vCPUs (Intel Xeon)."]}}